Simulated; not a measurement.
{"subject": "Diffusion of S along the (11-22)[1-100] symmetric tilt boundary of Ru (hcp)", "series": ["Solutes and the host's own atoms diffusing along the (11-22)[1-100] symmetric tilt boundary of Ru (hcp), in which the moving element changes", "Diffusion of S along grain boundaries of Ru (hcp), in which the boundary changes", "Diffusion of S along the (11-22)[1-100] symmetric tilt boundary of metals, in which the host changes"], "method": "Plane-wave PAW r²SCAN, at a cutoff of 450 eV, with no spin–orbit coupling, zero-point energy, tunnelling or entropy. The periodic cell has 176 sites and one defect, 10.1 Å from its images. Its size is fixed, as are the atoms at its second boundary, 12.7 Å away. The perfect crystal's cell has 96 sites, and meshes that are about as dense. A learned potential proposed the defect's forms and the hops between them, some of several atoms at once, within about 4.5 Å of the boundary. An optimiser of ours then relaxed on r²SCAN's forces the forms that might be lowest, and the forms and saddles of the lowest routes, aiming at 0.03 eV/Å, on 4 k-points and with a Gaussian smearing of 0.25 eV. Those runs had no spin. Hops in which atoms pass from site to site in a ring round the cell were left out. Each relaxed hop was traced from end to end, in steps that move no atom by more than about 1 Å, so a short one may have no points but its ends and its top. No frequencies were calculated. Each energy is a single point on 25 k-points, with a search for lower electronic states, extrapolated from a smearing of 0.15 eV. There the program solves a few k-points and interpolates to the rest, and the search's trials take a coarser mesh. The other methods are such single points on r²SCAN's deciding structures, on 25 k-points, scaled to their own volume of Ru: PBEsol (360 eV, lengths × 0.9954) and RPBE (360 eV, lengths × 1.0116). Lengths, charges and moments are r²SCAN's. A route is a chain of hops that carries S on without end, at least partly along the named direction, and its migration barrier is its highest point over that defect's lowest form. A guest and its vacancy or extra atom travel together, within about half the cell's width, so routes on which they part are left out. Each activation energy counts from the lowest state in its own cell, so where the boundary binds the mover it can have a higher one than the crystal and still carry more. An activation energy adds the cost of forming that defect from the lowest state of S in the same cell, with the host's atoms taken from or given to the perfect crystal.", "known_errors": "In random cases without a gap, a second search, twice as hard and on another potential, changed the easiest direction's value by 0.03 eV on average (2% of the mean value), and by over 0.1 eV in 4 of 32, and the other direction's by 0.02 eV on average (1% of the mean value), and by over 0.1 eV in 3 of 32. In tests, mostly of metals' grain boundaries, a new search in a cell of about twice the area changed the easiest direction's value by 0.15 eV on average (8% of the mean value), and by over 0.1 eV in 7 of 12, and the other direction's by 0.13 eV on average (6% of the mean value), and by over 0.1 eV in 3 of 11. One ordered boundary or interface at 0 K isn't a real one, which is more disordered and has many routes.", "lab_check": "This sort missed its lab check, of activation energies in metals. Differences between guests in one metal were off by 0.41 eV, or 148% of their measured size. Differences between metals' self-diffusion were off by 0.50 eV, or 54% of their measured size. Most guests' measurements are of the triple product, which includes segregation, and were compared with the route's top over the guest in the perfect crystal. The median of three of our higher-energy boundaries stood for a polycrystal. Each was taken in its easiest direction, though a real polycrystal needs the harder ones too.", "clean_boundary": {"method": "r²SCAN", "crystal": "hcp", "disorientation_deg": 64.8, "energy_J_m2": 0.768, "excess_volume_A": 0.13, "work_of_separation_J_m2": 6.07, "roomiest_hole_radius_A": 2.03, "roomiest_hole_radius_in_the_bulk_A": 1.89, "repeat_in_coincidence_cells": 1, "found_by": "A search of 2,347 trials on interatomic potentials, ranked by the learned PET-MAD, varied the grains' slide, the boundary's number of atoms and its repeat, at the crystal's composition. r²SCAN relaxed the lowest candidates, and this is the lowest of those that ended soundly, or the simplest that ties with it."}, "in_the_perfect_crystal": [{"defect": "S on a site", "searched": {"PET-MAD": {"starts": 5, "forms": 1}, "r²SCAN": {"forms": 1}}, "forms": [{"form": "A", "S": {"neighbours_A": {"Ru": [2.36, 2.36, 2.52, 2.52, 2.56, 2.56, 2.81, 2.81, 2.95]}, "next_atom_beyond_those_A": 2.99, "Voronoi_volume_A3": 13.7, "from_the_nearest_Ru_site_A": 0.48, "Bader_charge_e": -0.56}, "over_the_lowest_form_eV": {"r²SCAN": 0.0}}], "lowest_form_over_the_lowest_state_of_S_here_eV": {"r²SCAN": 0.0, "PBEsol": 0.0, "RPBE": 0.0}}, {"defect": "S in place of Ru, with one Ru vacancy", "searched": {"PET-MAD": {"starts": 40, "forms": 14, "paths": 136}, "r²SCAN": {"forms": 2, "paths": 1, "further_tops_looked_at": 6}}, "forms": [{"form": "A", "S": {"neighbours_A": {"Ru": [2.31, 2.31, 2.31, 2.31]}, "next_atom_beyond_those_A": 3.04, "Voronoi_volume_A3": 16.5, "from_the_nearest_Ru_site_A": 1.32, "Bader_charge_e": -0.5}, "emptiest_Ru_site_before_it_was_emptied": {"neighbours_A": {"Ru": [2.64, 2.64, 2.64, 2.64, 2.64, 2.64, 2.7, 2.7, 2.7, 2.7, 2.7, 2.7]}, "next_atom_beyond_those_A": 3.78, "Voronoi_volume_A3": 13.5}, "nearest_atom_to_that_site_now_A": 1.32, "S_to_that_A": 1.32, "over_the_lowest_form_eV": {"r²SCAN": 0.0}}, {"form": "B", "S": {"neighbours_A": {"Ru": [2.24, 2.27, 2.27, 2.59, 2.89, 2.89, 2.9, 2.9]}, "next_atom_beyond_those_A": 3.5, "Voronoi_volume_A3": 16.3, "from_the_nearest_Ru_site_A": 1.36, "Bader_charge_e": -0.49}, "emptiest_Ru_site_before_it_was_emptied": {"neighbours_A": {"Ru": [2.64, 2.64, 2.64, 2.64, 2.64, 2.64, 2.7, 2.7, 2.7, 2.7, 2.7, 2.7]}, "next_atom_beyond_those_A": 3.78, "Voronoi_volume_A3": 13.5}, "nearest_atom_to_that_site_now_A": 1.36, "S_to_that_A": 1.36, "over_the_lowest_form_eV": {"r²SCAN": 0.03}}], "lowest_form_over_the_lowest_state_of_S_here_eV": {"r²SCAN": 1.75, "PBEsol": 2.05, "RPBE": 1.69}, "main_hops": [{"hop": 1, "between_forms": ["A", "B"], "atoms_that_move_A": [["Ru", 2.58], ["S", 1.38]], "S_at_the_top": {"neighbours_A": {"Ru": [2.24, 2.34, 2.37, 2.37, 2.38]}, "next_atom_beyond_those_A": 2.7, "Voronoi_volume_A3": 12.3, "Bader_charge_e": -0.58}, "top_over_its_two_ends_eV": {"r²SCAN": [1.63, 1.6]}, "top_over_the_lowest_form_eV": {"r²SCAN": 1.63}}], "lowest_route_in_any_direction": {"hops_in_a_repeat": 4, "repeat_A": 4.26, "highest_hop": 1, "migration_barrier_eV": {"r²SCAN": 1.63, "PBEsol": 1.6, "RPBE": 1.5}}}, {"defect": "S as an interstitial, or on a site beside an interstitial Ru atom", "searched": {"PET-MAD": {"starts": 57, "forms": 5, "paths": 52}, "r²SCAN": {"forms": 2, "paths": 1}}, "forms": [{"form": "A", "S": {"neighbours_A": {"Ru": [2.12, 2.12, 2.13, 2.13, 2.13, 2.13]}, "next_atom_beyond_those_A": 3.34, "Voronoi_volume_A3": 9.6, "from_the_nearest_Ru_site_A": 1.89, "Bader_charge_e": -0.52}, "over_the_lowest_form_eV": {"r²SCAN": 0.0}}, {"form": "B", "S": {"neighbours_A": {"Ru": [2.03, 2.06, 2.06, 2.07]}, "next_atom_beyond_those_A": 2.79, "Voronoi_volume_A3": 11.5, "from_the_nearest_Ru_site_A": 1.49, "Bader_charge_e": -0.34}, "over_the_lowest_form_eV": {"r²SCAN": 0.59}}], "lowest_form_over_the_lowest_state_of_S_here_eV": {"r²SCAN": 2.09, "PBEsol": 2.24, "RPBE": 1.91}, "main_hops": [{"hop": 1, "between_forms": ["A", "B"], "atoms_that_move_A": [["S", 1.62]], "S_at_the_top": {"neighbours_A": {"Ru": [2.02, 2.02, 2.03]}, "next_atom_beyond_those_A": 2.31, "Voronoi_volume_A3": 10.7, "Bader_charge_e": -0.44}, "top_over_its_two_ends_eV": {"r²SCAN": [0.9, 0.31]}, "top_over_the_lowest_form_eV": {"r²SCAN": 0.9}}], "lowest_route_in_any_direction": {"hops_in_a_repeat": 2, "repeat_A": 2.7, "highest_hop": 1, "migration_barrier_eV": {"r²SCAN": 0.9, "PBEsol": 0.99, "RPBE": 0.86}}}], "at_the_boundary": [{"defect": "S on a site", "searched": {"PET-MAD": {"starts": 20, "forms": 6}, "r²SCAN": {"forms": 2}}, "forms": [{"form": "A", "S": {"height_A": 1.23, "neighbours_A": {"Ru": [2.33, 2.35, 2.41, 2.43, 2.53]}, "next_atom_beyond_those_A": 2.82, "Voronoi_volume_A3": 13.8, "from_the_nearest_Ru_site_A": 0.49, "Bader_charge_e": -0.57}, "over_the_lowest_form_eV": {"r²SCAN": 0.0}}, {"form": "B", "S": {"height_A": 1.15, "neighbours_A": {"Ru": [2.34, 2.36, 2.39, 2.4, 2.52, 2.72, 2.84]}, "next_atom_beyond_those_A": 2.96, "Voronoi_volume_A3": 13.9, "from_the_nearest_Ru_site_A": 0.54, "Bader_charge_e": -0.56}, "over_the_lowest_form_eV": {"r²SCAN": 0.06}}], "lowest_form_over_the_lowest_state_of_S_here_eV": {"r²SCAN": 0.0, "PBEsol": 0.0, "RPBE": 0.0}}, {"defect": "S in place of Ru, with one Ru vacancy", "searched": {"PET-MAD": {"starts": 164, "forms": 153, "paths": 731}, "r²SCAN": {"forms": 14, "paths": 10, "further_tops_looked_at": 14}}, "forms": [{"form": "A", "S": {"height_A": 0.72, "neighbours_A": {"Ru": [2.3, 2.32, 2.33, 2.36, 2.67, 2.74, 2.84]}, "next_atom_beyond_those_A": 3.45, "Voronoi_volume_A3": 16.0, "from_the_nearest_Ru_site_A": 1.44, "Bader_charge_e": -0.55}, "emptiest_Ru_site_before_it_was_emptied": {"height_A": 1.25, "neighbours_A": {"Ru": [2.5, 2.61, 2.63, 2.65, 2.65, 2.67, 2.67, 2.67, 2.68, 2.75, 2.76]}, "next_atom_beyond_those_A": 3.64, "Voronoi_volume_A3": 13.8}, "nearest_atom_to_that_site_now_A": 1.46, "S_to_that_A": 1.46, "over_the_lowest_form_eV": {"r²SCAN": 0.0}}, {"form": "B", "S": {"height_A": 0.79, "neighbours_A": {"Ru": [2.24, 2.25, 2.27]}, "next_atom_beyond_those_A": 2.57, "Voronoi_volume_A3": 16.7, "from_the_nearest_Ru_site_A": 1.22, "Bader_charge_e": -0.51}, "emptiest_Ru_site_before_it_was_emptied": {"height_A": 0.0, "neighbours_A": {"Ru": [2.65, 2.65, 2.67, 2.67, 2.69, 2.69, 2.73, 2.73, 2.75, 2.75, 2.76, 2.76]}, "next_atom_beyond_those_A": 3.81, "Voronoi_volume_A3": 14.2}, "nearest_atom_to_that_site_now_A": 1.47, "S_to_that_A": 1.47, "over_the_lowest_form_eV": {"r²SCAN": 0.55}}, {"form": "C", "S": {"height_A": 0.39, "neighbours_A": {"Ru": [2.27, 2.29, 2.39, 2.57, 2.67]}, "next_atom_beyond_those_A": 2.94, "Voronoi_volume_A3": 16.6, "from_the_nearest_Ru_site_A": 1.02, "Bader_charge_e": -0.55}, "emptiest_Ru_site_before_it_was_emptied": {"height_A": 1.25, "neighbours_A": {"Ru": [2.5, 2.61, 2.63, 2.65, 2.65, 2.67, 2.67, 2.67, 2.68, 2.75, 2.76]}, "next_atom_beyond_those_A": 3.64, "Voronoi_volume_A3": 13.8}, "nearest_atom_to_that_site_now_A": 1.76, "S_to_that_A": 1.76, "over_the_lowest_form_eV": {"r²SCAN": 0.84}}, {"form": "D", "S": {"height_A": 0.95, "neighbours_A": {"Ru": [2.3, 2.32, 2.35, 2.39]}, "next_atom_beyond_those_A": 2.91, "Voronoi_volume_A3": 16.9, "from_the_nearest_Ru_site_A": 1.07, "Bader_charge_e": -0.53}, "emptiest_Ru_site_before_it_was_emptied": {"height_A": 2.32, "neighbours_A": {"Ru": [2.61, 2.65, 2.65, 2.65, 2.66, 2.67, 2.68, 2.69, 2.71, 2.72, 2.73, 2.73]}, "next_atom_beyond_those_A": 3.73, "Voronoi_volume_A3": 13.6}, "nearest_atom_to_that_site_now_A": 1.62, "S_to_that_A": 1.62, "over_the_lowest_form_eV": {"r²SCAN": 1.25}}], "lowest_form_over_the_lowest_state_of_S_here_eV": {"r²SCAN": 1.12, "PBEsol": 1.37, "RPBE": 1.09}, "main_hops": [{"hop": 1, "between_forms": ["one that isn't listed", "B"], "atoms_that_move_A": [["Ru", 2.61], ["S", 1.45]], "S_at_the_top": {"height_A": 0.06, "neighbours_A": {"Ru": [2.4, 2.44, 2.48, 2.53, 2.56, 2.59, 2.6, 2.78, 2.89, 2.96, 3.07]}, "next_atom_beyond_those_A": 3.52, "Voronoi_volume_A3": 13.6, "Bader_charge_e": -0.61}, "top_over_the_lowest_form_eV": {"r²SCAN": 1.93}}, {"hop": 2, "between_forms": ["one that isn't listed", "one that isn't listed"], "atoms_that_move_A": [["Ru", 2.56], ["S", 1.4]], "S_at_the_top": {"height_A": 0.46, "neighbours_A": {"Ru": [2.18, 2.2, 2.22, 2.39, 2.55, 2.63, 2.8]}, "next_atom_beyond_those_A": 3.14, "Voronoi_volume_A3": 13.5, "Bader_charge_e": -0.53}, "top_over_the_lowest_form_eV": {"r²SCAN": 1.94}}, {"hop": 3, "between_forms": ["B", "A"], "atoms_that_move_A": [["Ru", 2.77], ["S", 1.3]], "S_at_the_top": {"height_A": 1.14, "neighbours_A": {"Ru": [2.28, 2.36, 2.37, 2.4, 2.44, 2.51]}, "next_atom_beyond_those_A": 2.81, "Voronoi_volume_A3": 13.1, "Bader_charge_e": -0.59}, "top_over_its_two_ends_eV": {"r²SCAN": [1.46, 2.0]}, "top_over_the_lowest_form_eV": {"r²SCAN": 2.0}}, {"hop": 4, "between_forms": ["C", "D"], "atoms_that_move_A": [["Ru", 2.6], ["S", 1.02]], "S_at_the_top": {"height_A": 0.49, "neighbours_A": {"Ru": [2.25, 2.35, 2.36, 2.4, 2.41, 2.64, 2.81, 2.83, 2.89, 2.92]}, "next_atom_beyond_those_A": 3.3, "Voronoi_volume_A3": 12.7, "Bader_charge_e": -0.59}, "top_over_its_two_ends_eV": {"r²SCAN": [1.54, 1.13]}, "top_over_the_lowest_form_eV": {"r²SCAN": 2.38}}], "lowest_route_along_[1-100]": {"hops_in_a_repeat": 7, "repeat_A": {"[1-100]": 4.68, "[11-2-3]": 0.0}, "highest_hop": 4, "migration_barrier_eV": {"r²SCAN": 2.38, "PBEsol": 2.38, "RPBE": 2.21}}, "lowest_route_along_[11-2-3]": {"hops_in_a_repeat": 12, "repeat_A": {"[1-100]": 0.0, "[11-2-3]": 5.05}, "highest_hop": 3, "migration_barrier_eV": {"r²SCAN": 2.0, "PBEsol": 1.98, "RPBE": 1.85}}}, {"defect": "S as an interstitial, or on a site beside an interstitial Ru atom", "searched": {"PET-MAD": {"starts": 120, "forms": 25, "paths": 314}, "r²SCAN": {"forms": 6, "paths": 12, "further_tops_looked_at": 21}}, "forms": [{"form": "A", "S": {"height_A": 0.0, "neighbours_A": {"Ru": [2.17, 2.19, 2.19, 2.22, 2.24, 2.24]}, "next_atom_beyond_those_A": 2.64, "Voronoi_volume_A3": 10.0, "from_the_nearest_Ru_site_A": 1.94, "Bader_charge_e": -0.61}, "over_the_lowest_form_eV": {"r²SCAN": 0.0}}, {"form": "B", "S": {"height_A": 0.01, "neighbours_A": {"Ru": [2.08, 2.12, 2.13, 2.19, 2.19]}, "next_atom_beyond_those_A": 3.14, "Voronoi_volume_A3": 11.9, "from_the_nearest_Ru_site_A": 1.37, "Bader_charge_e": -0.46}, "over_the_lowest_form_eV": {"r²SCAN": 1.52}}, {"form": "C", "S": {"height_A": 0.0, "neighbours_A": {"Ru": [2.14, 2.17, 2.25, 2.25, 2.55, 2.56]}, "next_atom_beyond_those_A": 2.99, "Voronoi_volume_A3": 12.4, "from_the_nearest_Ru_site_A": 0.77, "Bader_charge_e": -0.55}, "Ru_atom_farthest_off_a_site": {"height_A": 0.0, "neighbours_A": {"S": [2.14], "Ru": [2.3, 2.53, 2.53, 2.59, 2.59, 2.63, 2.63]}, "next_atom_beyond_those_A": 2.93, "Voronoi_volume_A3": 12.3, "from_the_nearest_Ru_site_A": 1.4}, "S_to_that_A": 2.14, "host_atoms_well_off_their_sites": 1, "over_the_lowest_form_eV": {"r²SCAN": 1.61}}, {"form": "D", "S": {"height_A": 1.46, "neighbours_A": {"Ru": [2.11, 2.14, 2.22, 2.23, 2.29]}, "next_atom_beyond_those_A": 2.7, "Voronoi_volume_A3": 11.7, "from_the_nearest_Ru_site_A": 1.09, "Bader_charge_e": -0.52}, "host_atoms_well_off_their_sites": 1, "over_the_lowest_form_eV": {"r²SCAN": 2.07}}], "lowest_form_over_the_lowest_state_of_S_here_eV": {"r²SCAN": 0.24, "PBEsol": 0.21, "RPBE": 0.18}, "main_hops": [{"hop": 1, "between_forms": ["B", "A"], "atoms_that_move_A": [["S", 1.89]], "S_at_the_top": {"height_A": 0.0, "neighbours_A": {"Ru": [2.04, 2.08, 2.08]}, "next_atom_beyond_those_A": 2.51, "Voronoi_volume_A3": 12.0, "Bader_charge_e": -0.47}, "top_over_its_two_ends_eV": {"r²SCAN": [0.36, 1.88]}, "top_over_the_lowest_form_eV": {"r²SCAN": 1.88}}, {"hop": 2, "between_forms": ["C", "D"], "atoms_that_move_A": [["S", 1.8], ["Ru", 1.33], ["Ru", 1.08]], "S_at_the_top": {"height_A": 1.12, "neighbours_A": {"Ru": [2.03, 2.04, 2.08]}, "next_atom_beyond_those_A": 2.32, "Voronoi_volume_A3": 10.8, "Bader_charge_e": -0.49}, "top_over_its_two_ends_eV": {"r²SCAN": [0.92, 0.45]}, "top_over_the_lowest_form_eV": {"r²SCAN": 2.53}}], "lowest_route_along_[1-100]": {"hops_in_a_repeat": 4, "repeat_A": {"[1-100]": 4.68, "[11-2-3]": 0.0}, "highest_hop": 2, "migration_barrier_eV": {"r²SCAN": 2.53, "PBEsol": 2.72, "RPBE": 2.36}}, "lowest_route_along_[11-2-3]": {"hops_in_a_repeat": 4, "repeat_A": {"[1-100]": 0.0, "[11-2-3]": 5.05}, "highest_hop": 1, "migration_barrier_eV": {"r²SCAN": 1.88, "PBEsol": 2.06, "RPBE": 1.78}}}], "result": {"in the perfect crystal": {"carried_in_r²SCAN_by": "S as an interstitial, or on a site beside an interstitial Ru atom", "activation_energy_eV": {"r²SCAN": 2.99, "PBEsol": 3.23, "RPBE": 2.76}}, "along [1-100]": {"carried_in_r²SCAN_by": "S as an interstitial, or on a site beside an interstitial Ru atom", "activation_energy_eV": {"r²SCAN": 2.77, "PBEsol": 2.93, "RPBE": 2.54}}, "along [11-2-3]": {"carried_in_r²SCAN_by": "S as an interstitial, or on a site beside an interstitial Ru atom", "activation_energy_eV": {"r²SCAN": 2.12, "PBEsol": 2.27, "RPBE": 1.96}}, "segregation_energy_eV_negative_if_bound": {"r²SCAN": -0.88, "PBEsol": -0.87, "RPBE": -0.82}, "easiest_top_over_the_lowest_state_in_the_perfect_crystal_eV": {"r²SCAN": 1.23, "PBEsol": 1.39, "RPBE": 1.14}, "easiest_direction_less_the_perfect_crystal_eV": {"r²SCAN": -0.88, "PBEsol": -0.96, "RPBE": -0.81}, "agreement": "The methods agree on the sign. In r²SCAN, PBEsol and RPBE the activation energy is lower along the boundary. They span 0.15 eV, or 16% of the largest.", "with_the_segregation_energy_counted": {"about": "That difference plus the segregation energy is the change in the activation energy of the flux of S, while it's dilute and in equilibrium with the perfect crystal. A strongly bound one soon fills its sites, and then gains less.", "easiest_direction_less_the_perfect_crystal_eV": {"r²SCAN": -1.76, "PBEsol": -1.84, "RPBE": -1.62}, "agreement": "The methods agree on the sign. In r²SCAN, PBEsol and RPBE that flux has a lower activation energy along the boundary. They span 0.22 eV, or 12% of the largest."}, "log10_rates": {"about": "The common logarithm of (kT/h) exp(−E/kT), per second, with that activation energy as E. The prefactor is assumed, and entropies and correlation are left out, so it may be off by a few powers of ten.", "at_100_C": {"easiest direction": {"r²SCAN": -15.7, "PBEsol": -17.8, "RPBE": -13.6, "spread": 4.2}, "perfect crystal": {"r²SCAN": -27.5, "PBEsol": -30.7, "RPBE": -24.4, "spread": 6.3}}, "at_400_C": {"easiest direction": {"r²SCAN": -2.7, "PBEsol": -3.8, "RPBE": -1.5, "spread": 2.3}, "perfect crystal": {"r²SCAN": -9.2, "PBEsol": -11.0, "RPBE": -7.5, "spread": 3.5}}}}, "structures": {"of": "S as an interstitial, or on a site beside an interstitial Ru atom, at the boundary, relaxed in r²SCAN", "cell_A": [[9.3673, 5.0477, 0.0], [0.0, 10.0955, 0.0], [0.0, 0.0, 25.3809]], "boundary_at_z_A": 12.69, "symbols": "Ru Ru Ru Ru Ru Ru Ru Ru Ru Ru Ru Ru Ru Ru Ru Ru Ru Ru Ru Ru Ru Ru Ru Ru Ru Ru Ru Ru Ru Ru Ru Ru Ru Ru Ru Ru Ru Ru Ru Ru Ru Ru Ru Ru Ru Ru Ru Ru Ru Ru Ru Ru Ru Ru Ru Ru Ru Ru Ru Ru Ru Ru Ru Ru Ru Ru Ru Ru Ru Ru Ru Ru Ru Ru Ru Ru Ru Ru Ru Ru Ru Ru Ru Ru Ru Ru Ru Ru Ru Ru Ru Ru Ru Ru Ru Ru Ru Ru Ru Ru Ru Ru Ru Ru Ru Ru Ru Ru Ru Ru Ru Ru Ru Ru Ru Ru Ru Ru Ru Ru Ru Ru Ru Ru Ru Ru Ru Ru Ru Ru Ru Ru Ru Ru Ru Ru Ru Ru Ru Ru Ru Ru Ru Ru Ru Ru Ru Ru Ru Ru Ru Ru Ru Ru Ru Ru Ru Ru Ru Ru Ru Ru Ru Ru Ru Ru Ru Ru Ru Ru Ru Ru Ru Ru Ru Ru S", "lowest_form_A": [[0.76, 2.33, 0.0], [1.58, 4.86, 0.0], [3.11, 3.06, 1.25], [3.92, 0.54, 1.25], [3.11, 3.06, 24.13], [3.92, 0.54, 24.13], [0.76, 7.38, 0.0], [1.58, 9.9, 0.0], [3.11, 8.11, 1.25], [3.92, 5.59, 1.25], [3.11, 8.11, 24.13], [3.92, 5.59, 24.13], [5.45, 7.38, 0.0], [6.26, 9.9, 0.0], [7.79, 8.11, 1.25], [8.6, 5.59, 1.25], [7.79, 8.11, 24.13], [8.6, 5.59, 24.13], [5.45, 12.43, 0.0], [6.26, 14.95, 0.0], [7.79, 13.16, 1.25], [8.6, 10.64, 1.25], [7.79, 13.16, 24.13], [8.6, 10.64, 24.13], [1.58, 1.25, 2.32], [0.76, 3.77, 2.32], [3.91, 1.97, 3.5], [3.12, 4.5, 3.5], [1.56, 2.69, 4.61], [0.78, 0.17, 4.61], [3.91, 3.43, 5.77], [3.12, 0.91, 5.77], [0.78, 1.62, 6.88], [1.56, 4.14, 6.88], [3.13, 2.36, 8.04], [3.9, 4.88, 8.04], [0.78, 3.08, 9.15], [1.57, 0.55, 9.13], [3.94, 1.28, 10.34], [3.13, 3.84, 10.33], [0.77, 4.51, 11.44], [3.94, 2.7, 12.69], [3.15, 0.18, 12.69], [1.69, 2.0, 14.07], [0.77, 4.51, 13.94], [3.13, 3.84, 15.06], [3.94, 1.28, 15.04], [0.78, 3.08, 16.23], [1.57, 0.55, 16.25], [3.13, 2.36, 17.34], [3.9, 4.88, 17.34], [0.78, 1.62, 18.5], [1.57, 4.14, 18.5], [3.91, 3.43, 19.61], [3.12, 0.91, 19.61], [1.56, 2.69, 20.77], [0.78, 0.16, 20.77], [3.91, 1.97, 21.88], [3.12, 4.5, 21.88], [0.76, 3.77, 23.06], [1.58, 1.25, 23.06], [1.58, 6.3, 2.31], [0.76, 8.82, 2.32], [3.91, 7.02, 3.49], [3.12, 9.54, 3.5], [1.56, 7.74, 4.61], [0.78, 5.22, 4.61], [3.91, 8.48, 5.76], [3.12, 5.96, 5.76], [0.78, 6.66, 6.88], [1.56, 9.18, 6.88], [3.12, 7.4, 8.04], [3.91, 9.92, 8.04], [0.78, 8.11, 9.14], [1.56, 5.59, 9.17], [3.9, 6.33, 10.34], [3.11, 8.83, 10.34], [1.58, 7.0, 11.43], [0.82, 9.46, 11.36], [3.92, 7.76, 12.69], [3.12, 5.22, 12.69], [1.58, 7.01, 13.95], [0.82, 9.46, 14.02], [3.11, 8.83, 15.04], [3.9, 6.33, 15.04], [0.78, 8.11, 16.24], [1.56, 5.59, 16.21], [3.12, 7.4, 17.34], [3.91, 9.93, 17.34], [0.78, 6.66, 18.5], [1.56, 9.18, 18.5], [3.91, 8.48, 19.61], [3.12, 5.95, 19.62], [1.56, 7.74, 20.78], [0.78, 5.22, 20.77], [3.91, 7.02, 21.89], [3.12, 9.54, 21.88], [0.76, 8.82, 23.06], [1.58, 6.3, 23.07], [6.26, 6.3, 2.32], [5.45, 8.82, 2.32], [8.59, 7.02, 3.5], [7.8, 9.54, 3.5], [6.25, 7.74, 4.61], [5.47, 5.22, 4.61], [8.59, 8.48, 5.76], [7.81, 5.95, 5.77], [5.47, 6.66, 6.89], [6.25, 9.19, 6.89], [7.81, 7.41, 8.04], [8.59, 9.93, 8.04], [5.46, 8.13, 9.16], [6.25, 5.6, 9.17], [8.57, 6.35, 10.29], [7.78, 8.86, 10.33], [6.2, 7.04, 11.4], [5.44, 9.56, 11.43], [8.29, 7.82, 12.69], [7.63, 5.16, 12.69], [6.2, 7.04, 13.98], [5.44, 9.56, 13.95], [7.78, 8.86, 15.05], [8.57, 6.35, 15.09], [5.46, 8.13, 16.23], [6.25, 5.6, 16.21], [7.81, 7.41, 17.34], [8.59, 9.93, 17.34], [5.46, 6.66, 18.49], [6.25, 9.19, 18.5], [8.59, 8.48, 19.61], [7.81, 5.95, 19.61], [6.25, 7.74, 20.77], [5.47, 5.22, 20.77], [8.59, 7.02, 21.88], [7.8, 9.54, 21.88], [5.45, 8.82, 23.06], [6.26, 6.3, 23.06], [6.26, 11.34, 2.32], [5.45, 13.87, 2.32], [8.59, 12.07, 3.49], [7.8, 14.59, 3.5], [6.24, 12.79, 4.61], [5.47, 10.26, 4.61], [8.59, 13.52, 5.76], [7.81, 11.0, 5.76], [5.46, 11.71, 6.89], [6.25, 14.23, 6.89], [7.81, 12.45, 8.04], [8.58, 14.98, 8.05], [5.46, 13.18, 9.16], [6.26, 10.65, 9.16], [8.6, 11.36, 10.35], [7.78, 13.87, 10.34], [6.25, 12.08, 11.43], [5.42, 14.6, 11.42], [8.6, 12.8, 12.69], [7.77, 10.33, 12.69], [6.26, 12.08, 13.95], [5.42, 14.6, 13.96], [7.78, 13.87, 15.05], [8.6, 11.35, 15.03], [5.46, 13.18, 16.22], [6.25, 10.65, 16.22], [7.81, 12.45, 17.34], [8.59, 14.98, 17.33], [5.46, 11.72, 18.49], [6.25, 14.24, 18.5], [8.59, 13.52, 19.62], [7.81, 11.0, 19.61], [6.25, 12.79, 20.77], [5.47, 10.26, 20.77], [8.59, 12.07, 21.89], [7.8, 14.59, 21.88], [5.45, 13.87, 23.06], [6.26, 11.34, 23.06], [1.69, 2.0, 11.31], [0.27, 1.08, 12.69]], "top_of_the_easiest_route_A": [[0.76, 2.33, 0.0], [1.58, 4.86, 0.0], [3.11, 3.06, 1.25], [3.92, 0.54, 1.25], [3.11, 3.06, 24.13], [3.92, 0.54, 24.13], [0.76, 7.38, 0.0], [1.58, 9.9, 0.0], [3.11, 8.11, 1.25], [3.92, 5.59, 1.25], [3.11, 8.11, 24.13], [3.92, 5.59, 24.13], [5.45, 7.38, 0.0], [6.26, 9.9, 0.0], [7.79, 8.11, 1.25], [8.6, 5.59, 1.25], [7.79, 8.11, 24.13], [8.6, 5.59, 24.13], [5.45, 12.43, 0.0], [6.26, 14.95, 0.0], [7.79, 13.16, 1.25], [8.6, 10.64, 1.25], [7.79, 13.16, 24.13], [8.6, 10.64, 24.13], [1.58, 1.25, 2.31], [0.76, 3.77, 2.32], [3.91, 1.97, 3.49], [3.12, 4.5, 3.49], [1.56, 2.69, 4.61], [0.78, 0.17, 4.6], [3.9, 3.43, 5.76], [3.12, 0.9, 5.76], [0.78, 1.61, 6.88], [1.57, 4.14, 6.88], [3.12, 2.36, 8.04], [3.91, 4.89, 8.02], [0.76, 3.07, 9.15], [1.57, 0.55, 9.16], [3.93, 1.26, 10.33], [3.07, 3.83, 10.24], [1.46, 1.91, 11.35], [0.79, 4.5, 11.42], [3.09, 0.24, 12.69], [1.46, 1.91, 14.04], [0.79, 4.5, 13.96], [3.07, 3.83, 15.14], [3.93, 1.26, 15.05], [0.76, 3.07, 16.24], [1.56, 0.55, 16.23], [3.12, 2.37, 17.34], [3.91, 4.89, 17.37], [0.78, 1.62, 18.5], [1.57, 4.15, 18.51], [3.9, 3.43, 19.62], [3.12, 0.9, 19.62], [1.56, 2.69, 20.78], [0.78, 0.17, 20.78], [3.91, 1.97, 21.89], [3.12, 4.5, 21.89], [0.76, 3.77, 23.07], [1.58, 1.25, 23.07], [1.58, 6.3, 2.31], [0.76, 8.82, 2.31], [3.91, 7.02, 3.49], [3.12, 9.54, 3.49], [1.56, 7.74, 4.6], [0.78, 5.21, 4.61], [3.91, 8.48, 5.76], [3.12, 5.96, 5.76], [0.78, 6.67, 6.88], [1.56, 9.18, 6.87], [3.13, 7.41, 8.04], [3.9, 9.94, 8.06], [0.79, 8.14, 9.15], [1.57, 5.6, 9.14], [3.92, 6.32, 10.34], [3.12, 8.84, 10.36], [1.56, 7.06, 11.41], [0.74, 9.55, 11.43], [3.92, 7.85, 12.69], [3.09, 5.46, 12.69], [1.56, 7.06, 13.97], [0.74, 9.55, 13.95], [3.11, 8.84, 15.02], [3.92, 6.32, 15.04], [0.79, 8.14, 16.23], [1.57, 5.6, 16.24], [3.13, 7.41, 17.34], [3.9, 9.94, 17.32], [0.78, 6.67, 18.51], [1.56, 9.19, 18.51], [3.91, 8.48, 19.62], [3.12, 5.96, 19.62], [1.56, 7.74, 20.78], [0.78, 5.21, 20.78], [3.91, 7.02, 21.89], [3.12, 9.54, 21.89], [0.76, 8.82, 23.07], [1.58, 6.3, 23.07], [6.26, 6.3, 2.31], [5.44, 8.82, 2.31], [8.59, 7.02, 3.49], [7.8, 9.54, 3.49], [6.24, 7.74, 4.6], [5.47, 5.22, 4.61], [8.59, 8.48, 5.76], [7.81, 5.96, 5.76], [5.47, 6.67, 6.88], [6.25, 9.18, 6.87], [7.8, 7.4, 8.04], [8.59, 9.92, 8.04], [5.46, 8.12, 9.16], [6.24, 5.59, 9.16], [8.56, 6.31, 10.34], [7.8, 8.84, 10.36], [6.24, 7.02, 11.43], [5.48, 9.53, 11.43], [8.61, 7.75, 12.69], [7.79, 5.22, 12.69], [6.24, 7.02, 13.95], [5.48, 9.53, 13.95], [7.8, 8.84, 15.03], [8.56, 6.31, 15.05], [5.46, 8.12, 16.22], [6.24, 5.58, 16.22], [7.8, 7.4, 17.34], [8.59, 9.92, 17.34], [5.47, 6.67, 18.5], [6.25, 9.18, 18.51], [8.59, 8.48, 19.62], [7.81, 5.96, 19.62], [6.25, 7.74, 20.78], [5.46, 5.22, 20.78], [8.59, 7.02, 21.89], [7.8, 9.54, 21.89], [5.45, 8.82, 23.07], [6.26, 6.3, 23.07], [6.26, 11.34, 2.31], [5.45, 13.87, 2.32], [8.59, 12.06, 3.49], [7.8, 14.59, 3.49], [6.25, 12.78, 4.61], [5.46, 10.26, 4.61], [8.59, 13.52, 5.76], [7.81, 11.0, 5.76], [5.46, 11.71, 6.87], [6.25, 14.23, 6.88], [7.82, 12.45, 8.04], [8.59, 14.97, 8.03], [5.46, 13.18, 9.12], [6.25, 10.62, 9.12], [8.7, 11.36, 10.33], [7.83, 13.92, 10.31], [6.43, 12.01, 11.22], [5.44, 14.58, 11.4], [8.63, 12.78, 12.69], [7.83, 10.24, 12.69], [6.43, 12.01, 14.16], [5.45, 14.58, 13.98], [7.83, 13.92, 15.07], [8.7, 11.35, 15.05], [5.45, 13.17, 16.26], [6.24, 10.62, 16.26], [7.82, 12.45, 17.34], [8.59, 14.97, 17.35], [5.46, 11.71, 18.51], [6.25, 14.24, 18.5], [8.59, 13.52, 19.62], [7.81, 11.0, 19.62], [6.25, 12.78, 20.78], [5.46, 10.26, 20.78], [8.59, 12.07, 21.89], [7.8, 14.59, 21.89], [5.45, 13.87, 23.06], [6.26, 11.35, 23.07], [3.11, 3.05, 12.69], [5.03, 2.37, 12.69]]}, "run_times": ["search for forms and paths on the learned potential PET-MAD, 32 runs (95 to 177 atoms): 2 to 1,350 s each on 8 vCPUs (AMD EPYC, Intel Xeon).", "search for forms and paths on the learned potential PET-MAD, 2 runs (175 to 177 atoms): 3,992 to 5,150 s each on 16 vCPUs (Intel Xeon).", "force constants on the learned potential PET-MAD, from which DFT's optimiser starts, 20 runs (175 to 177 atoms): 54 to 455 s each on 8 vCPUs (AMD EPYC, Intel Xeon).", "r²SCAN relaxations of forms, paths and saddles in the DFT code, 28 runs (175 to 177 atoms): 13 to 248 s each on one H100.", "r²SCAN single point, with a search for lower electronic states, in the DFT code, 16 runs (175 to 177 atoms): 60 to 92 s each on one H100.", "PBEsol stresses of the perfect crystal, for its lattice, in the DFT code (2 atoms): 13 s on 16 vCPUs (AMD EPYC).", "PBEsol single point, with a search for lower electronic states, in the DFT code, 8 runs (175 to 177 atoms): 26 to 30 s each on one H100.", "RPBE stresses of the perfect crystal, for its lattice, in the DFT code (2 atoms): 13 s on 16 vCPUs (AMD EPYC).", "RPBE single point, with a search for lower electronic states, in the DFT code, 9 runs (175 to 177 atoms): 27 to 51 s each on one H100.", "r²SCAN single point, with a search for lower electronic states, in the DFT code (176 atoms): 61 s on one H200.", "PBEsol single point, with a search for lower electronic states, in the DFT code (176 atoms): 31 s on one H200.", "r²SCAN relaxations of forms, paths and saddles in the DFT code, 9 runs (95 to 97 atoms): 192 to 871 s each on 8 vCPUs (AMD EPYC, AMD EPYC 9755, Intel Xeon 6975P-C).", "r²SCAN single point, with a search for lower electronic states, in the DFT code, 8 runs (95 to 97 atoms): 652 to 1,571 s each on 8 vCPUs (AMD EPYC, AMD EPYC 9755).", "PBEsol single point, with a search for lower electronic states, in the DFT code, 7 runs (95 to 97 atoms): 238 to 541 s each on 8 vCPUs (AMD EPYC, AMD EPYC 9755, Intel Xeon 6975P-C).", "RPBE single point, with a search for lower electronic states, in the DFT code, 7 runs (95 to 97 atoms): 251 to 551 s each on 8 vCPUs (AMD EPYC, AMD EPYC 9755, Intel Xeon)."]}